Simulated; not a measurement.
{"series": "Pd clusters on Si(111), with one CH₃ on each top Si atom", "what_changes": "the number of atoms", "about": "These values are gathered from the members' own records, and the series may have further members that aren't given here. A pair of members is compared in the methods that have both. The methods disagree on it if two put it in opposite orders, each by more than any stated margin, and it's otherwise too close to tell if one is within that margin. Signs are counted likewise. A percentage is null where the mean size is within the margin. Agreement between methods doesn't show that they're right.", "quantities": [{"quantity": "binding of the last atom, against a lone adatom, in eV", "methods_and_checks": ["Slab DFT in our DFT code, on the lowest flat and heaped clusters that a search with learned potentials and DFT found. Each semilocal method relaxed those, and any hybrid's or VASP's values are single points. A positive binding is a gain. One that breaks or much stretches a bond of the slab counts as reacted, and is used only where no other was found, or where most clusters react. A cluster is heaped if an atom sits on top of others, or stands over 1.2 Å above one and clearly further from the slab, so an upright one counts. Any other is called flat, and can be tilted, puckered or even three-dimensional. Either may be a saddle. This method missed our own marks against measurements. In r²SCAN+rVV10, dimers' binding on metals had a median error of 47% (0.09 eV; always guessing the measured median gives 34%), too strong in 6 of 14, with the right sign in 10 of 11 changes over 0.1 eV. Lone atoms' binding, nearly all on metals, had a median error of 26% (0.53 eV; always guessing the measured median gives 15%), too strong in 21 of 26, with the right sign in 48 of 62 changes over 0.1 eV. Whether the flat cluster of six is the lower gave the observed wetting in 50 of 59 pairs, and wrongly said 'wets' in 9 and 'does not wet' in 0, while guessing that metals alone are wetted gets 50. No nitride, silica or passivated face was among these. The search can miss a form's lowest cluster, and the slab, its mesh or a sheet's cell can be too small. A search of twice the effort from another seed, on 25 random pairs whose surface mostly stays intact, ended over 0.1 eV lower for 8 of 129 structures and as much higher for 1 (by at most 1.2 eV, or 11% of that one's binding against free atoms). It found 6 forms that the first hadn't, and missed 3. With a denser mesh (and a metal one layer thicker) or a wider sheet, the binding per atom of 12 clusters of four against free atoms moved by at most 0.09 eV (2%). Heaped less flat moved by at most 0.11 eV (10% of its mean size), but for one case whose new search missed the lowest heap, by 2.0 eV."], "members": [{"member": "2 atoms", "note": "Its flat form's atoms differ in height by 1.8 Å, so that form isn't a level layer. The cluster that the energies use lies wholly beneath the slab's top layer, so they say nothing of how the metal binds to this surface or wets it. A cluster on top may be only metastable, and bindings can't be compared between metals here. Its own record lists doubts.", "r²SCAN+rVV10": 0.11, "PBEsol": 0.08, "rev-vdW-DF2": 0.14, "HSE06+D3(BJ)": 0.19}, {"member": "5 atoms", "note": "Its flat form's atoms differ in height by 2.1 Å, so that form isn't a level layer. The cluster that the energies use lies wholly beneath the slab's top layer, so they say nothing of how the metal binds to this surface or wets it. A reacted structure lies 0.8 eV lower in r²SCAN+rVV10. A cluster on top may be only metastable, and bindings can't be compared between metals here. Its own record lists doubts.", "r²SCAN+rVV10": -0.27}]}, {"quantity": "energy per atom over the bulk metal, in eV", "methods_and_checks": ["Slab DFT in our DFT code, on the lowest flat and heaped clusters that a search with learned potentials and DFT found. Each semilocal method relaxed those, and any hybrid's or VASP's values are single points. A positive binding is a gain. One that breaks or much stretches a bond of the slab counts as reacted, and is used only where no other was found, or where most clusters react. A cluster is heaped if an atom sits on top of others, or stands over 1.2 Å above one and clearly further from the slab, so an upright one counts. Any other is called flat, and can be tilted, puckered or even three-dimensional. Either may be a saddle. This method missed our own marks against measurements. In r²SCAN+rVV10, dimers' binding on metals had a median error of 47% (0.09 eV; always guessing the measured median gives 34%), too strong in 6 of 14, with the right sign in 10 of 11 changes over 0.1 eV. Lone atoms' binding, nearly all on metals, had a median error of 26% (0.53 eV; always guessing the measured median gives 15%), too strong in 21 of 26, with the right sign in 48 of 62 changes over 0.1 eV. Whether the flat cluster of six is the lower gave the observed wetting in 50 of 59 pairs, and wrongly said 'wets' in 9 and 'does not wet' in 0, while guessing that metals alone are wetted gets 50. No nitride, silica or passivated face was among these. The search can miss a form's lowest cluster, and the slab, its mesh or a sheet's cell can be too small. A search of twice the effort from another seed, on 25 random pairs whose surface mostly stays intact, ended over 0.1 eV lower for 8 of 129 structures and as much higher for 1 (by at most 1.2 eV, or 11% of that one's binding against free atoms). It found 6 forms that the first hadn't, and missed 3. With a denser mesh (and a metal one layer thicker) or a wider sheet, the binding per atom of 12 clusters of four against free atoms moved by at most 0.09 eV (2%). Heaped less flat moved by at most 0.11 eV (10% of its mean size), but for one case whose new search missed the lowest heap, by 2.0 eV."], "members": [{"member": "2 atoms", "note": "Its flat form's atoms differ in height by 1.8 Å, so that form isn't a level layer. The cluster that the energies use lies wholly beneath the slab's top layer, so they say nothing of how the metal binds to this surface or wets it. A cluster on top may be only metastable, and bindings can't be compared between metals here. Its own record lists doubts.", "r²SCAN+rVV10": 0.83, "PBEsol": 0.46, "rev-vdW-DF2": 0.91}, {"member": "3 atoms", "note": "A reacted structure lies 5.4 eV lower in r²SCAN+rVV10. A cluster on top may be only metastable, and bindings can't be compared between metals here. Its own record lists doubts.", "r²SCAN+rVV10": 2.45, "PBEsol": 2.25, "rev-vdW-DF2": 2.32}, {"member": "4 atoms", "note": "Its flat form's atoms differ in height by 1.9 Å, so that form isn't a level layer. The cluster that the energies use lies wholly beneath the slab's top layer, so they say nothing of how the metal binds to this surface or wets it. A cluster on top may be only metastable, and bindings can't be compared between metals here. Its own record lists doubts.", "r²SCAN+rVV10": 0.58, "PBEsol": 0.23}, {"member": "5 atoms", "note": "Its flat form's atoms differ in height by 2.1 Å, so that form isn't a level layer. The cluster that the energies use lies wholly beneath the slab's top layer, so they say nothing of how the metal binds to this surface or wets it. A reacted structure lies 0.8 eV lower in r²SCAN+rVV10. A cluster on top may be only metastable, and bindings can't be compared between metals here. Its own record lists doubts.", "r²SCAN+rVV10": 0.69}, {"member": "6 atoms", "note": "A reacted structure lies 8.3 eV lower in r²SCAN+rVV10. A cluster on top may be only metastable, and bindings can't be compared between metals here. Its own record lists doubts.", "r²SCAN+rVV10": 1.92, "PBEsol": 1.8, "rev-vdW-DF2": 1.82}], "agreement": {"margin": 0.04, "all methods": {"on_each_member's_sign": {"agree": 4, "disagree": 0}, "on_each_pair's_order": {"agree": 6, "disagree": 0}}, "PBEsol against r²SCAN+rVV10": {"on_each_member's_sign": {"agree": 4, "disagree": 0}, "on_each_pair's_order": {"agree": 6, "disagree": 0}, "mean_difference": -0.26, "mean_absolute_difference_as_percent_of_the_mean_size": 18.0, "mean_absolute_difference_in_changes_between_members_as_percent_of_their_mean_size": 13.4}, "rev-vdW-DF2 against r²SCAN+rVV10": {"on_each_member's_sign": {"agree": 3, "disagree": 0}, "on_each_pair's_order": {"agree": 3, "disagree": 0}, "mean_difference": -0.05, "mean_absolute_difference_as_percent_of_the_mean_size": 6.0, "mean_absolute_difference_in_changes_between_members_as_percent_of_their_mean_size": 13.0}}}]}